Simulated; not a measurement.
{"reaction": "MoBr4 + AlH(CH3)2 → MoHBr3 + Al(CH3)2Br", "what": "Exchange of ligands in the gas: Br on Mo changes places with H on the Al of AlH(CH3)2.", "about": "One reaction of two uncharged molecules in the gas. The first is a precursor for atomic layer or chemical vapour deposition, a fragment of one or the product of its earlier exchanges, and the other a co-reactant, etchant, by-product or radical that it may meet. Such reactions run where doses overlap, and are only analogues of those on a surface. The reaction was listed by rule, so the same pair may react faster in another way, and its molecules may never have been made. Each is taken as a monomer, though some, such as BH3 and many of Al's, dimerise. Formulas show which atoms are joined, and no multiple bonds.", "method": {"program": "PySCF 2.15.1, in Gaussian basis sets with density fitting. Elements beyond Kr have scalar-relativistic core potentials, and lighter ones no relativity.", "search": "The learned potential OrbMol-v2 searched each molecule's shapes, conformers and spins. It sought the path from random guesses with the bonds half made, and by drawing the free molecules together, and followed each saddle down on both sides. Isomers of one complex are taken to interconvert freely.", "structures": "The lowest few forms of each molecule and the lowest path's saddles were relaxed in ωB97X-D3(BJ), in def2-TZVP with def2-SVP on C and H. So were that path's intermediates, and the reactants' complex and the deepest one where the potential binds them by over 34 kJ/mol, in one whole spin. That functional also gave the harmonic vibrations (by finite differences), the dipoles, the Mayer bond orders and the Hirshfeld charges, whose free atoms are spherical, spin-restricted Hartree–Fock ones.", "energies": "Single points on those structures in def2-TZVPD, with no counterpoise correction. ωB97M-V is the main method, and each molecule has the spin that is lowest in it. Open shells are unrestricted, and so is a singlet saddle, pair's complex or molecule with a partly filled d shell, where ωB97X-D3(BJ) finds that lower. Those states were tested for stability only in that functional, from which the others start. The d⁰ molecules of Cr, Ru and Os were tested too, unless a doubt says otherwise, but are taken as open shells only where all four functionals prefer that by 8 kJ/mol or more, since exact exchange favours it. Other singlet molecules are restricted and untested. r²SCAN has no exact exchange, and usually puts barriers too low. Spin–orbit coupling is left out, but for the levels of free O, OH and halogen atoms, which are from separate first-order PBE0 runs in our DFT code.", "CCSD(T)": "On restricted Hartree–Fock orbitals with a frozen core, in def2-TZVPP, plus MP2's change on going to def2-QZVPP. It isn't extrapolated to a complete basis. Transition metals' outer s and p shells, and the d shells of Ga to Br and In to I, are correlated in these valence bases with no counterpoise correction, which overbinds their saddles and complexes (by up to 26 kJ/mol, or 39%, in a few tests in MP2).", "thermal_terms": "Ideal gases at 1 bar, of rigid rotors with unscaled harmonic vibrations, each in one conformer. The entropy of modes under about 100 cm⁻¹ is damped by Grimme's formula. All the methods share these terms.", "rates": "Transition-state theory from the free reactants over each saddle, with Eckart's tunnelling. That is in series with their meeting, as hard spheres 5 Å across, and with the products' parting, by detailed balance with such a meeting (or for a single product, with its falling apart at kT/h). They're forward rates, in the limit of high pressure, with any complex in a steady state. An error of 10 kJ/mol changes one eightfold at 300 °C. The shared entropies' error can be tenfold too, and isn't in the spread."}, "known_errors": ["Against measurements on small molecules, ωB97M-V missed three of our five marks. Its reaction enthalpies are off by 7 kJ/mol on average (8%) in 27 cases with no transition metal, which passed, and by 20 (24%) in 14 with one, which missed. Its 16 rates of abstraction are off threefold on average, which passed. Its 12 other rates are off twentyfold, and their changes between like cases by 106%, which missed. The worst are its only two of transition metals: Ti(NMe2)4 with NH3 is ten million times too slow, for no known reason, and Fe(CO)4 with H2, which changes spin, 20,000 times too fast. Its 20 activation energies are off by 7 kJ/mol (42%), which missed. In that order CCSD(T), which lacks that Ti case, is off by 6%, 16%, elevenfold, eightfold and 21%. Four more cases have no calculated rate. Nearly all the rates are of silanes and germanes, and none is of Mo, W, Ru, Rh or Ir, nor of an exchange between centres, a silylation, an addition to an oxo or a transfer of O.", "In 47 random cases with a rate, most of them small, a separate search from other random starts gave one over ten times higher in 1 (2%), by 300,000 times, and over ten times lower in 2.", "DFT refines only the potential's lowest saddle for a stage, unless that fails. "], "molecules": {"MoBr4": {"spin": "triplet", "other_spins_over_it_kJ_mol": {"singlet, as one determinant that mixes spins (⟨S²⟩ is 1.00 in ωB97M-V), so the pure spin's gap can be twice this": {"ωB97M-V": 33.7, "PW6B95-D3(BJ)": 31.6, "PBE0-D3(BJ)": 34.6, "r²SCAN-D4": 41.5}}, "reacting_bonds": ["Mo–Br 2.36 Å, order 1.17"], "charges_e": ["Mo +0.49"], "dipole_D": 0.0, "symmetry_number": 12}, "AlH(CH3)2": {"spin": "singlet", "reacting_bonds": ["Al–H 1.59 Å, order 0.94"], "charges_e": ["Al +0.55"], "dipole_D": 0.75, "symmetry_number": 2}, "MoHBr3": {"spin": "triplet", "other_spins_over_it_kJ_mol": {"singlet, as one determinant that mixes spins (⟨S²⟩ is 1.00 in ωB97M-V), so the pure spin's gap can be twice this": {"ωB97M-V": 38.4, "PW6B95-D3(BJ)": 34.5, "PBE0-D3(BJ)": 37.4, "r²SCAN-D4": 42.3}}, "reacting_bonds": ["Mo–H 1.65 Å, order 0.97"], "charges_e": ["Mo +0.47"], "dipole_D": 0.32, "symmetry_number": 3}, "Al(CH3)2Br": {"spin": "singlet", "reacting_bonds": ["Al–Br 2.27 Å, order 1.12"], "charges_e": ["Al +0.55"], "dipole_D": 2.3, "symmetry_number": 2}}, "reaction_enthalpy_at_298_K_kJ_mol": {"ωB97M-V": -61.4, "PW6B95-D3(BJ)": -46.9, "PBE0-D3(BJ)": -51.2, "r²SCAN-D4": -48.8, "CCSD(T)": -55.1, "range": "14.5 kJ/mol, 28% of their mean size", "signs": "agree"}, "of_which_zero_point_kJ_mol": 2.6, "reaction_entropy_at_298_K_J_mol_K": 18.6, "ωB97M-V_reaction_free_energy_at_1_bar_kJ_mol": {"100 °C": -68.9, "200 °C": -71.5, "300 °C": -74.3, "400 °C": -77.1}, "paths": [{"whole_spin": "triplet", "tries": 64, "path": "The lowest found. A lower one may exist.", "stages": [{"no_barrier": "On the potential the free reactants can fall together into the products' complex with no barrier. ωB97X-D3(BJ) single points at 22 places on that approach, from +2 to -166 kJ/mol over those molecules in their lowest spins, show none over 4 kJ/mol, though one between two of them wouldn't show, and that functional and basis tend to bind more than ωB97M-V does."}], "lowest_complexes_found": [{"what": "the products' complex", "enthalpy_over_the_free_reactants_at_298_K_kJ_mol": {"ωB97M-V": -139.3, "PW6B95-D3(BJ)": -128.6, "PBE0-D3(BJ)": -133.3, "r²SCAN-D4": -119.3, "range": "20.0 kJ/mol, 15% of their mean size", "signs": "agree"}, "entropy_at_298_K_J_mol_K": -158.7, "parting": ["Mo–Br 2.63 Å, order 0.60", "Al–H 4.19 Å, order 0.00"], "forming": ["Mo–H 1.65 Å, order 0.97", "Al–Br 2.41 Å, order 0.64"], "other_bonds_between_the_two": ["Br–Al 2.49 Å, order 0.49"], "charge_on_the_first_reactants_atoms_e": 0.02, "spin_on_them": 1.98}, {"what": "the reactants' complex", "enthalpy_over_the_free_reactants_at_298_K_kJ_mol": {"ωB97M-V": -40.9, "PW6B95-D3(BJ)": -44.8, "PBE0-D3(BJ)": -45.0, "r²SCAN-D4": -35.2, "range": "9.8 kJ/mol, 24% of their mean size", "signs": "agree"}, "entropy_at_298_K_J_mol_K": -179.6, "parting": ["Mo–Br 2.46 Å, order 0.86", "Al–H 1.58 Å, order 0.97"], "forming": ["Mo–H 3.59 Å, order 0.00", "Al–Br 2.49 Å, order 0.44"], "other_bonds_between_the_two": ["Mo–Al 2.99 Å, order 0.13", "Mo–C 2.43 Å, order 0.49"], "charge_on_the_first_reactants_atoms_e": 0.1, "spin_on_them": 1.93}]}], "rates": {"no_saddle": "The methods enter only by the reaction's free energy, so their agreement says nothing of the rate's error.", "°C": [100, 200, 300, 400], "log10_rate_constant_cm3_per_molecule_and_s": {"hard spheres": [-9.5, -9.5, -9.4, -9.4]}, "ωB97M-V_log10_chance_per_collision": [0.0, 0.0, 0.0, 0.0], "ωB97M-V_limited_at_300_°C_by": "the reactants' meeting, so this is only a ceiling, and the need to line up can make the real rate far lower"}, "run_times": ["search over shapes, conformers and spins, with the learned potential OrbMol-v2, 4 runs (5 to 10 atoms): 14 to 22 s each on 4 vCPUs (AMD EPYC, Intel Xeon).", "ωB97X-D3(BJ) relaxations and vibrations, and single points in four functionals, in PySCF, 2 runs (5 atoms): 2,593 to 6,673 s each on 16 vCPUs (AMD EPYC, Intel Xeon).", "ωB97X-D3(BJ) relaxations and vibrations, and single points in four functionals, in PySCF, 2 runs (10 atoms): 106 to 243 s each on 4 vCPUs (AMD EPYC).", "search for a reaction's path, with the learned potential OrbMol-v2 (15 atoms): 248 s on 16 vCPUs (Intel Xeon).", "ωB97X-D3(BJ) single points along a path, in PySCF (15 atoms): 2,668 s on 16 vCPUs (Intel Xeon).", "ωB97X-D3(BJ) relaxation of a complex, its vibrations, and single points in four functionals, in PySCF, 2 runs (15 atoms): 4,001 to 6,552 s each on 16 vCPUs (AMD EPYC, Intel Xeon).", "CCSD(T) in a triple-zeta basis, and MP2 in that and a quadruple-zeta one, in PySCF (5 atoms): 3,244 s on 32 vCPUs (Intel Xeon).", "CCSD(T) in a triple-zeta basis, and MP2 in that and a quadruple-zeta one, in PySCF (10 atoms): 158 s on 4 vCPUs (AMD EPYC).", "CCSD(T) in a triple-zeta basis, and MP2 in that and a quadruple-zeta one, in PySCF (5 atoms): 2,844 s on 16 vCPUs (Intel Xeon).", "CCSD(T) in a triple-zeta basis, and MP2 in that and a quadruple-zeta one, in PySCF (10 atoms): 348 s on 8 vCPUs (AMD EPYC)."]}